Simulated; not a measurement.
{"series": "incorporation of an adatom, as the dopant changes (its sublattice: anion sites; crystal: InP; face: (110); cover: none)", "what_changes": "the dopant", "about": "These values are gathered from the members' own records, and the series may have further members that aren't given here. A pair of members is compared in the methods that have both. The methods disagree on it if two put it in opposite orders, each by more than any stated margin, and it's otherwise too close to tell if one is within that margin. Signs are counted likewise. A percentage is null where the mean size is within the margin. Agreement between methods doesn't show that they're right.", "quantities": [{"quantity": "the incorporation energy, in eV", "methods_and_checks": ["Plane-wave PAW DFT on slabs in VASP 6.6.1, with no zero-point terms. A learned potential proposed the structures, r²SCAN+rVV10 converged them, and any other method is a single point on those. This sort of energy hasn't been checked against measurements. These checks, and any counts of repeated searches, are from calculations in our DFT code, another code. On our DFT code's structures for 81 cases, VASP's barriers and energies differed from that code's by a mean 0.016 eV in r²SCAN+rVV10 (1.4% of their mean size), by 0.009 eV or less in HSE06-D3(BJ) and RPBE (under 1%), and by 0.031 eV in rev-vdW-DF2 (3%). In the 38 quickest of 64 cases that were repeated whole, r²SCAN+rVV10's values differed by a median 0.013 eV (1%). But three of those searches ended with another path or site, and had values up to fourfold, or 1.5 eV, apart. RPBE has no dispersion term, so can put a state that dispersion binds, as it does a large adsorbed molecule, far too high. The methods' agreement is therefore also counted without it."], "members": [{"member": "As", "r²SCAN+rVV10": -0.01, "HSE06-D3(BJ)": -0.02, "rev-vdW-DF2": 0.04, "RPBE": 0.0}, {"member": "Sb", "note": "Its own record lists a doubt.", "r²SCAN+rVV10": 0.34, "HSE06-D3(BJ)": 0.32, "rev-vdW-DF2": 0.33, "RPBE": 0.36}], "agreement": {"margin": 0.03, "all methods but RPBE": {"on_each_member's_sign": {"agree": 1, "disagree": 0, "too_close_to_tell": 1}, "on_each_pair's_order": {"agree": 1, "disagree": 0}}, "all methods": {"on_each_member's_sign": {"agree": 1, "disagree": 0, "too_close_to_tell": 1}, "on_each_pair's_order": {"agree": 1, "disagree": 0}}, "HSE06-D3(BJ) against r²SCAN+rVV10": {"on_each_member's_sign": {"agree": 1, "disagree": 0, "too_close_to_tell": 1}, "on_each_pair's_order": {"agree": 1, "disagree": 0}, "mean_difference": -0.015, "mean_absolute_difference_as_percent_of_the_mean_size": 8.6, "mean_absolute_difference_in_changes_between_members_as_percent_of_their_mean_size": 2.9}, "rev-vdW-DF2 against r²SCAN+rVV10": {"on_each_member's_sign": {"agree": 1, "disagree": 0, "too_close_to_tell": 1}, "on_each_pair's_order": {"agree": 1, "disagree": 0}, "mean_difference": 0.02, "mean_absolute_difference_as_percent_of_the_mean_size": 17.1, "mean_absolute_difference_in_changes_between_members_as_percent_of_their_mean_size": 17.1}, "RPBE against r²SCAN+rVV10": {"on_each_member's_sign": {"agree": 1, "disagree": 0, "too_close_to_tell": 1}, "on_each_pair's_order": {"agree": 1, "disagree": 0}, "mean_difference": 0.015, "mean_absolute_difference_as_percent_of_the_mean_size": 8.6, "mean_absolute_difference_in_changes_between_members_as_percent_of_their_mean_size": 2.9}}}]}